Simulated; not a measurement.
{"reaction": "MoH2(EtCp)2 + H → MoH2(cyclo[C(CHCH3)CHCHCHCH])(EtCp) + H2", "what": "Abstraction in the gas: H takes H from C.", "abbreviations": {"EtCp": "ethylcyclopentadienyl, C7H9"}, "about": "One reaction of two uncharged molecules in the gas. The first is a precursor for atomic layer or chemical vapour deposition, a fragment of one or the product of its earlier exchanges, and the other a co-reactant, etchant, by-product or radical that it may meet. Such reactions run where doses overlap, and are only analogues of those on a surface. The reaction was listed by rule, so the same pair may react faster in another way, and its molecules may never have been made. Each is taken as a monomer, though some, such as BH3 and many of Al's, dimerise. Formulas show which atoms are joined, and no multiple bonds.", "method": {"program": "PySCF 2.15.1, in Gaussian basis sets with density fitting. Elements beyond Kr have scalar-relativistic core potentials, and lighter ones no relativity.", "search": "The learned potential OrbMol-v2 searched each molecule's shapes, conformers and spins. It sought the path from random guesses with the bonds half made, and by drawing the free molecules together, and followed each saddle down on both sides. Isomers of one complex are taken to interconvert freely.", "structures": "The lowest few forms of each molecule and the lowest path's saddles were relaxed in ωB97X-D3(BJ), in def2-TZVP with def2-SVP on C and H. So were that path's intermediates, and the reactants' complex and the deepest one where the potential binds them by over 34 kJ/mol, in one whole spin. That functional also gave the harmonic vibrations (by finite differences), the dipoles, the Mayer bond orders and the Hirshfeld charges, whose free atoms are spherical, spin-restricted Hartree–Fock ones.", "energies": "Single points on those structures in def2-TZVPD, with no counterpoise correction. ωB97M-V is the main method, and each molecule has the spin that is lowest in it. Open shells are unrestricted, and so is a singlet saddle, pair's complex or molecule with a partly filled d shell, where ωB97X-D3(BJ) finds that lower. Those states were tested for stability only in that functional, from which the others start. The d⁰ molecules of Cr, Ru and Os were tested too, unless a doubt says otherwise, but are taken as open shells only where all four functionals prefer that by 8 kJ/mol or more, since exact exchange favours it. Other singlet molecules are restricted and untested. r²SCAN has no exact exchange, and usually puts barriers too low. Spin–orbit coupling is left out, but for the levels of free O, OH and halogen atoms, which are from separate first-order PBE0 runs in our DFT code.", "thermal_terms": "Ideal gases at 1 bar, of rigid rotors with unscaled harmonic vibrations, each in one conformer. The entropy of modes under about 100 cm⁻¹ is damped by Grimme's formula. All the methods share these terms.", "rates": "Transition-state theory from the free reactants over each saddle, with Eckart's tunnelling. That is in series with their meeting, as hard spheres 5 Å across, and with the products' parting, by detailed balance with such a meeting (or for a single product, with its falling apart at kT/h). They're forward rates, in the limit of high pressure, with any complex in a steady state. An error of 10 kJ/mol changes one eightfold at 300 °C. The shared entropies' error can be tenfold too, and isn't in the spread."}, "known_errors": ["Against measurements on small molecules, ωB97M-V missed three of our five marks. Its reaction enthalpies are off by 7 kJ/mol on average (8%) in 27 cases with no transition metal, which passed, and by 20 (24%) in 14 with one, which missed. Its 16 rates of abstraction are off threefold on average, which passed. Its 12 other rates are off twentyfold, and their changes between like cases by 106%, which missed. The worst are its only two of transition metals: Ti(NMe2)4 with NH3 is ten million times too slow, for no known reason, and Fe(CO)4 with H2, which changes spin, 20,000 times too fast. Its 20 activation energies are off by 7 kJ/mol (42%), which missed. In that order CCSD(T), which lacks that Ti case, is off by 6%, 16%, elevenfold, eightfold and 21%. Four more cases have no calculated rate. Nearly all the rates are of silanes and germanes, and none is of Mo, W, Ru, Rh or Ir, nor of an exchange between centres, a silylation, an addition to an oxo or a transfer of O.", "In 47 random cases with a rate, most of them small, a separate search from other random starts gave one over ten times higher in 1 (2%), by 300,000 times, and over ten times lower in 2.", "DFT refines only the potential's lowest saddle for a stage, unless that fails. "], "molecules": {"MoH2(EtCp)2": {"spin": "singlet", "reacting_bonds": ["C–H 1.10 Å, order 0.94"], "charges_e": ["Mo +0.35", "C -0.07"], "dipole_D": 0.99, "symmetry_number": 1}, "H": {"spin": "doublet", "dipole_D": 0.0, "symmetry_number": 1}, "MoH2(cyclo[C(CHCH3)CHCHCHCH])(EtCp)": {"spin": "doublet", "charges_e": ["Mo +0.36"], "dipole_D": 1.31, "symmetry_number": 1}, "H2": {"spin": "singlet", "reacting_bonds": ["H–H 0.76 Å, order 1.00"], "dipole_D": 0.0, "symmetry_number": 2}}, "reaction_enthalpy_at_298_K_kJ_mol": {"ωB97M-V": -55.3, "PW6B95-D3(BJ)": -68.3, "PBE0-D3(BJ)": -59.4, "r²SCAN-D4": -82.5, "range": "27.2 kJ/mol, 41% of their mean size", "signs": "agree"}, "of_which_zero_point_kJ_mol": -11.4, "reaction_entropy_at_298_K_J_mol_K": 26.8, "ωB97M-V_reaction_free_energy_at_1_bar_kJ_mol": {"100 °C": -65.3, "200 °C": -68.2, "300 °C": -71.2, "400 °C": -74.2}, "paths": [{"whole_spin": "doublet", "tries": 224, "path": "The lowest found. A lower one may exist.", "stages": [{"saddle_between": "the reactants' complex and the products' complex, by descents on the potential, whose saddle is like this one", "imaginary_mode_cm-1": "1400i", "enthalpy_over_the_free_reactants_at_298_K_kJ_mol": {"ωB97M-V": 24.8, "PW6B95-D3(BJ)": 15.1, "PBE0-D3(BJ)": 10.9, "r²SCAN-D4": -6.7, "range": "31.5 kJ/mol, 219% of their mean size", "signs": "differ"}, "of_which_zero_point_kJ_mol": -6.9, "entropy_at_298_K_J_mol_K": -97.8, "parting": ["C–H 1.32 Å, order 0.49"], "forming": ["H–H 0.96 Å, order 0.49"], "charge_on_the_first_reactants_atoms_e": 0.02, "spin_on_them": 0.57, "structure_Å": "Mo 0.00 0.00 0.00; C -3.92 -1.00 -0.64; H -4.91 -0.99 -0.17; H -3.26 -1.64 -0.03; H -4.02 -1.46 -1.63; C -3.35 0.40 -0.73; H -3.39 0.89 0.50; H -4.01 1.11 -1.24; C -1.94 0.53 -1.18; C -1.17 -0.47 -1.87; H -1.52 -1.46 -2.15; C 0.09 0.13 -2.21; H 0.88 -0.35 -2.79; C 0.11 1.47 -1.71; H 0.91 2.20 -1.83; C -1.14 1.70 -1.08; H -1.45 2.63 -0.60; C -0.94 -0.94 3.77; H -1.60 -1.44 4.51; H -1.54 -0.22 3.20; H -0.18 -0.39 4.33; C -0.31 -1.97 2.84; H 0.29 -2.68 3.42; H -1.10 -2.57 2.34; C 0.58 -1.39 1.77; C 1.35 -0.20 1.86; H 1.34 0.50 2.70; C 2.15 -0.06 0.69; H 2.87 0.73 0.50; C 1.87 -1.20 -0.14; H 2.34 -1.42 -1.09; C 0.89 -2.01 0.52; H 0.49 -2.96 0.18; H -1.34 -0.43 0.88; H -0.25 1.29 1.04; H -3.44 1.19 1.41"}]}], "rates": {"°C": [100, 200, 300, 400], "log10_rate_constant_cm3_per_molecule_and_s": {"ωB97M-V": [-14.4, -13.7, -13.2, -12.8], "PW6B95-D3(BJ)": [-13.1, -12.7, -12.3, -12.1], "PBE0-D3(BJ)": [-12.6, -12.2, -12.0, -11.7], "r²SCAN-D4": [-10.6, -10.6, -10.6, -10.5], "range": [3.8, 3.1, 2.6, 2.3]}, "ωB97M-V_log10_chance_per_collision": [-5.8, -5.1, -4.6, -4.3], "ωB97M-V_limited_at_300_°C_by": "a saddle", "ωB97M-V_tunnelling_factor_at_the_highest_saddle": [3.7, 2.2, 1.7, 1.5]}, "run_times": ["search over shapes, conformers and spins, with the learned potential OrbMol-v2, 2 runs (34 to 35 atoms): 283 to 359 s each on 16 vCPUs (AMD EPYC, Intel Xeon).", "ωB97X-D3(BJ) relaxations and vibrations, and single points in four functionals, in PySCF, 2 runs (34 to 35 atoms): 4,807 to 7,894 s each on 16 vCPUs (AMD EPYC).", "ωB97X-D3(BJ) relaxations and vibrations, and single points in four functionals, in PySCF, 2 runs (1 to 2 atoms): 3 to 8 s each on 4 vCPUs (AMD EPYC).", "search over shapes, conformers and spins, with the learned potential OrbMol-v2 (2 atoms): 12 s on 4 vCPUs (Intel Xeon).", "search for a reaction's path, with the learned potential OrbMol-v2, 2 runs (36 atoms): 1,800 to 2,203 s each on 16 vCPUs (AMD EPYC).", "ωB97X-D3(BJ) saddle search and vibrations, and single points in four functionals, in PySCF (36 atoms): 8,771 s on 16 vCPUs (Intel Xeon).", "ωB97X-D3(BJ) relaxation of a complex, in PySCF (36 atoms): 6,268 s on 16 vCPUs (AMD EPYC)."]}